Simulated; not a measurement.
{"material": "I4/mcm W₅Si₃(110) on F-43m GaSb(110)", "family": "metals on semiconductors and insulators", "design": {"substrate": "GaSb", "film": "W5Si3", "fit": 1}, "method": "One abrupt interface between two stoichiometric slabs in vacuum, at 0 K, with the film strained to the substrate. Indices are on the axes of each space group's standard setting. Each crystal was relaxed beforehand in r²SCAN+rVV10 in VASP. The learned potential PET-MAD ranked its faces and endings, and with D3 chose the arrangement, and but for magnetic metals and some other magnets set the film's thinning and inner displacements and each slab's far face, which DFT holds as they are. r²SCAN+rVV10 in our DFT code (PAW, 480 eV, dipole correction) relaxed up to 6 Å on each side of the interface, and the same atoms of each slab alone, for up to three pairs of endings. The values are those of the pair with the highest work of separation less the cost of its two cuts, which is the potential's less what the bare slabs gain in DFT. Band edges are those of the unstrained bulk crystals in HSE06, plus any spin–orbit shift from r²SCAN in VASP, lined up by the atoms' potentials in each slab's middle, and followed to the interface along any field there.", "check_against_measurements": {"summary": "The barriers were compared with published measurements on 249 pairs, whatever face was measured and with a pair's two barriers related by its measured gap, and were 0.45 eV off for electrons and 0.53 for holes (root mean square), with the largest misses on wide gaps. Their differences between two substrates under one metal beat predicting none, though for electrons only narrowly without the gaps of over 5 eV, but those between two metals on one substrate didn't: they were 0.44 eV off against 0.38, though 70% of those measured at 0.2 eV or more had the right sign. The works were compared with those of 62 pairs, mostly from liquid drops on ceramics or glass and then raised by 28% (the median by which the solid metals' calculated surface energies exceed their liquids' measured surface tensions), and were 0.76 J/m² too high on average, most of all on nitrides, SiC and diamond, and their differences were worse than predicting none (1.04 against 0.54 J/m²). The dipole is unchecked. Where two metals' barriers were calculated to differ by 0.65 eV or more, the measured difference was typically a third of that, so a ranking of metals is the calculation's, and may not hold in real contacts. The 25 electron barriers that were calculated at 0.6 eV or less, with 1.5 eV or more for holes, were 0.5 eV too low on average. About a fifth of the library was added after this comparison: most of its magnets, ordered alloys and semimetals, every crystal of over 24 atoms, and those with Pr, Nd or a noble gas. Eleven electron barriers with those metals, seven of them Cr's, were then 0.77 eV off, or 0.43 without Cr on BN, which was 2.2 eV too low. Three more were stopped unfinished.", "properties": {"electron barrier": {"bar": "missed, with an error in a change of substrate of 0.63 eV, against a bar of 0.40 and 1.31 for predicting no change", "least_change_taken_as_resolved": "0.65 eV"}, "hole barrier": {"bar": "missed, with an error in a change of substrate of 0.80 eV, against a bar of 0.40 and 1.71 for predicting no change", "least_change_taken_as_resolved": "0.8 eV"}}, "failed": {"a barrier's change between two metals on one substrate": "an error of 0.44 eV, against a bar of 0.40 and 0.38 for predicting no change", "work of separation": "an error in a change of 1.04 J/m², against a bar of 0.45 and 0.54 for predicting no change"}}, "known_limit": "Against measurements of liquid metals on crystals with a gap, this method's works of separation did worse than predicting no change. They are those of ideal, clean faces, and can be many times the measured ones, above all on diamond, SiC and nitrides. Our DFT code often warns that a k-mesh, which is shifted off Γ, lacks the crystal's symmetry. For 107 bulk crystals with that warning, the HSE06 gaps were within 0.1 eV of VASP's. Its effect on the slabs is untested.", "warnings": ["Nothing tests how far the two crystals would react in time, or whether this interface could be grown. Other faces, endings or oxygen contents can give very different values."], "caution": "Some of these results are doubtful; see the notes after them.", "substrate": {"formula": "GaSb", "space_group": "F-43m", "lattice_lengths_A": [6.11, 6.11, 6.11], "face": "(110)", "cells_in_the_ending": 1, "outer_planes_before_relaxing": "GaSb, GaSb at 2.2 Å", "on_the_relaxed_bare_face": "each element's outermost atom lies at a depth of 0.0 Å for Sb and 0.8 Å for Ga", "hse06_gap_eV": 0.61, "r2scan_rvv10_gap_without_spin_orbit_coupling_eV": 0.49, "spin_orbit_coupling_included": true, "bare_ionisation_energy_eV": 4.57, "bare_electron_affinity_eV": 3.96}, "film": {"formula": "W5Si3", "space_group": "I4/mcm", "lattice_lengths_A": [9.595, 9.595, 4.925], "face": "(110)", "cells_in_the_ending": 1, "outer_planes_before_relaxing": "W₂Si, W₂ at 1.0 Å, W₂Si₂ at 2.4 Å", "on_the_relaxed_bare_face": "each element's outermost atom lies at a depth of 0.0 Å for Si and 0.3 Å for W", "note": "The lattice lengths are the unstrained crystal's, and the bare levels the strained film's.", "bare_work_function_eV": 4.63}, "fit": "3 cells of W₅Si₃(110) on 4 of GaSb(110), with [1-11] along [1-1-2], in 105.6 Å² and 184 atoms; the film is strained by +4.0% and +1.3% in the plane and −1.8% along its normal", "values": {"electron_barrier_eV": 0.37, "hole_barrier_eV": 0.24, "work_of_separation_J_per_m2": 2.37, "shortest_distance_across_A": 2.39, "interface_dipole_eV": 0.3}, "standard_errors": {}, "definitions": {"electron_barrier_eV": "The substrate's conduction edge less the Fermi level.", "hole_barrier_eV": "The Fermi level less the substrate's valence edge.", "work_of_separation_J_per_m2": "The energy to part the interface into two relaxed slabs, with the film still strained.", "shortest_distance_across_A": "The shortest distance between an atom of the substrate and one of the film.", "interface_dipole_eV": "How far joining raises the film's levels against the substrate's, from where a common vacuum level puts them."}, "search": ["the learned potential PET-MAD, with D3's dispersion, relaxed 30 placings of 3 pairs of endings, and has a work of separation of 2.25 J/m² for this one", "GaSb ends, before relaxing and in one cell of its face, in GaSb, GaSb at 2.2 Å", "W₅Si₃ ends, before relaxing and in one cell of its face, in W₂Si, W₂ at 1.0 Å, W₂Si₂ at 2.4 Å"], "other_endings": ["in the same DFT with W₅Si₃ ending in Si, W₂Si at 1.0 Å, W₂ at 2.0 Å (the cut goes through a plane of Si₂, and leaves it partly filled, with Si), which ranks 0.90 J/m² behind: electron barrier 0.57 eV, hole barrier 0.04 eV, dipole +0.38 eV and work of separation 1.59 J/m², with a bare work function of 4.91 eV for W₅Si₃ and Si–Ga nearest across (its joined cell's furthest atom, of Ga, moved 2.10 Å; less sure, for a rearranged joined cell and the start of a reaction or of mixing)", "in the same DFT with W₅Si₃ ending in Si₂, W₂Si at 1.0 Å, W₂ at 2.0 Å, which ranks 1.30 J/m² behind: electron barrier 0.42 eV, hole barrier 0.19 eV, dipole +0.49 eV and work of separation 1.09 J/m², with a bare work function of 4.87 eV for W₅Si₃ and Si–Ga nearest across (its joined cell's furthest atom, of Ga, moved 0.63 Å)"], "bonding": "shortest distance across 2.39 Å (Si–Ga, the film's atom first); contacts within 1.17 times their covalent radii and 0.7 Å of both atoms' shortest: Si–Ga 1.9 per nm² at 2.39–2.55 Å, W–Ga 11.4 per nm² at 2.62–3.09 Å, Si–Sb 1.9 per nm² at 2.73–2.76 Å, W–Sb 11.4 per nm² at 2.73–3.19 Å", "structure": {"cell_A": [[4.32, 6.11, 0.0], [-12.961, 6.11, 0.0], [0.0, 0.0, 50.4]], "symbols": "Ga Sb Ga Sb Ga Sb Ga Sb Ga Sb Ga Sb Ga Sb Ga Sb Ga Sb Ga Sb Ga Sb Ga Sb Ga Sb Ga Sb Ga Sb Ga Sb Ga Sb Ga Sb Ga Sb Ga Sb Ga Sb Ga Sb Ga Sb Ga Sb Ga Sb Ga Sb Ga Sb Ga Sb Ga Sb Ga Sb Ga Sb Ga Sb Ga Sb Ga Sb Ga Sb Ga Sb Ga Sb Ga Sb Ga Sb Ga Sb Ga Sb Ga Sb Ga Sb Ga Sb Si Si W W Si W W W W Si Si W W Si W W Si Si W W Si W W W W Si Si W W Si W W Si Si W W Si W W W W Si Si W W Si W W Si Si W W Si W W W W Si Si W W Si W W Si Si W W Si W W W W Si Si W W Si W W Si Si W W Si W W W W Si Si W W Si W W", "substrate_atoms": 88, "positions_from_the_learned_potential_A": [[-4.33, 6.57, 7.96], [-6.49, 7.85, 7.18], [-6.48, 9.14, 9.52], [-8.64, 4.57, 9.64], [-8.64, 6.12, 11.79], [-6.48, 7.66, 11.75], [-6.48, 9.16, 13.93], [-8.64, 10.69, 13.93], [-8.64, 6.11, 16.09], [-6.48, 7.64, 16.09], [-6.48, 9.16, 18.25], [-8.64, 10.69, 18.25], [-8.64, 6.11, 20.41], [-6.48, 7.64, 20.41], [-6.48, 9.16, 22.57], [-8.64, 10.69, 22.57], [-8.65, 6.13, 24.76], [-6.46, 7.58, 24.62], [-6.45, 9.33, 26.52], [-8.6, 10.8, 26.91], [-8.98, 5.45, 29.57], [-6.56, 7.89, 28.7], [-0.01, 6.57, 7.96], [-2.17, 7.85, 7.18], [-2.16, 9.14, 9.52], [-4.32, 4.57, 9.64], [-4.32, 6.12, 11.79], [-2.16, 7.66, 11.75], [-6.48, 3.05, 13.93], [-8.64, 4.58, 13.93], [-4.32, 6.11, 16.09], [-2.16, 7.64, 16.09], [-2.16, 9.16, 18.25], [-8.64, 4.58, 18.25], [-4.32, 6.11, 20.41], [-2.16, 7.64, 20.41], [-6.48, 3.05, 22.57], [-8.64, 4.58, 22.57], [-4.32, 6.05, 24.71], [-2.2, 7.59, 24.76], [-2.27, 9.04, 26.97], [-8.61, 4.66, 26.97], [-4.63, 5.87, 28.81], [-2.19, 7.9, 29.47], [-8.65, 6.57, 7.96], [-10.81, 7.85, 7.18], [-10.8, 9.14, 9.52], [-8.64, 10.68, 9.64], [0.0, 0.01, 11.79], [-10.8, 7.66, 11.75], [-10.8, 9.16, 13.93], [0.0, 4.58, 13.93], [0.0, 0.0, 16.09], [-10.8, 7.64, 16.09], [2.16, 3.05, 18.25], [0.0, 4.58, 18.25], [0.0, 0.0, 20.41], [-10.8, 7.64, 20.41], [-10.8, 9.16, 22.57], [0.0, 4.58, 22.57], [0.04, 0.06, 24.71], [-10.78, 7.72, 24.82], [2.15, 3.17, 27.03], [-0.06, 4.67, 27.09], [-7.24, 11.4, 29.15], [-10.73, 7.95, 29.38], [-0.01, 0.46, 7.96], [-2.17, 1.74, 7.18], [-2.16, 3.03, 9.52], [0.0, 4.57, 9.64], [0.0, 6.12, 11.79], [-2.16, 1.55, 11.75], [-2.16, 3.05, 13.93], [-4.32, 4.58, 13.93], [-0.0, 6.11, 16.09], [-2.16, 1.53, 16.09], [-2.16, 3.05, 18.25], [-4.32, 4.58, 18.25], [-0.0, 6.11, 20.41], [-2.16, 1.53, 20.41], [-2.16, 3.05, 22.57], [-4.32, 4.58, 22.57], [-0.02, 6.07, 24.79], [-2.17, 1.5, 24.69], [-2.1, 3.02, 26.82], [-4.38, 4.38, 26.74], [-0.58, 5.54, 29.64], [-1.81, 1.25, 28.77], [0.77, 3.69, 43.22], [-0.67, 5.72, 43.22], [-1.69, 3.48, 42.17], [0.35, 7.97, 42.17], [2.93, 6.75, 42.17], [0.98, 5.36, 41.24], [0.56, 2.01, 41.24], [-3.55, 3.69, 39.81], [-2.12, 1.66, 39.81], [-0.89, 4.05, 39.87], [-0.46, 7.4, 39.87], [0.63, 2.06, 38.54], [0.91, 5.31, 38.53], [2.93, 6.75, 37.61], [0.31, 7.95, 37.51], [-1.66, 3.5, 37.51], [-0.67, 5.73, 36.53], [0.77, 3.69, 36.53], [-0.23, 1.47, 35.55], [1.75, 5.92, 35.55], [-2.82, 2.64, 35.46], [-0.53, 7.35, 34.51], [-0.83, 4.09, 34.51], [-2.13, 1.66, 33.17], [-3.55, 3.69, 33.24], [0.53, 2.01, 33.22], [0.99, 5.34, 33.23], [-0.79, 4.05, 31.84], [-0.44, 7.39, 31.81], [-2.83, 2.8, 30.79], [1.73, 5.93, 30.97], [-0.15, 1.37, 30.95], [-2.11, 7.76, 43.22], [-3.55, 9.8, 43.22], [-4.57, 7.55, 42.17], [-6.85, 5.94, 42.17], [-4.27, 4.71, 42.17], [-6.22, 3.32, 41.24], [-2.32, 6.09, 41.24], [-6.43, 7.76, 39.81], [-5.0, 5.73, 39.81], [-3.77, 8.12, 39.87], [-7.66, 5.36, 39.87], [-2.25, 6.14, 38.54], [-6.29, 3.28, 38.53], [-4.27, 4.71, 37.61], [-6.89, 5.92, 37.51], [-4.54, 7.57, 37.51], [-3.55, 9.8, 36.53], [-2.11, 7.76, 36.53], [-3.08, 5.54, 35.55], [-5.44, 3.87, 35.55], [-5.72, 6.76, 35.49], [-7.72, 5.32, 34.53], [-3.69, 8.18, 34.51], [-4.97, 5.74, 33.3], [-6.44, 7.76, 33.27], [-2.3, 6.1, 33.17], [-6.21, 3.34, 33.19], [-3.77, 8.22, 31.85], [-7.7, 5.33, 31.87], [-5.69, 6.71, 31.0], [-5.31, 3.98, 30.99], [-3.11, 5.54, 30.92], [-9.31, 5.73, 43.22], [-10.75, 7.76, 43.22], [-7.45, 11.62, 42.17], [-9.73, 10.01, 42.17], [-7.15, 8.78, 42.17], [-9.11, 7.4, 41.24], [-5.2, 10.16, 41.24], [3.65, 5.72, 39.81], [-7.88, 9.8, 39.81], [-10.97, 6.08, 39.87], [-10.54, 9.44, 39.87], [-5.13, 10.21, 38.54], [-9.17, 7.35, 38.53], [-7.15, 8.78, 37.61], [-9.77, 9.99, 37.51], [-7.42, 11.65, 37.51], [-10.75, 7.76, 36.53], [-9.31, 5.73, 36.53], [-5.98, 9.62, 35.56], [-8.34, 7.95, 35.55], [-8.59, 10.8, 35.47], [-10.62, 9.38, 34.52], [-10.89, 6.12, 34.51], [-7.89, 9.79, 33.22], [3.64, 5.73, 33.26], [-5.21, 10.14, 33.2], [-9.1, 7.42, 33.19], [-10.91, 6.09, 31.93], [2.28, 3.27, 31.85], [-8.74, 10.74, 30.95], [-8.28, 7.87, 30.89], [-6.06, 9.58, 30.93]], "relaxed_positions_A": [[-4.33, 6.57, 7.96], [-6.49, 7.85, 7.18], [-6.48, 9.14, 9.52], [-8.64, 4.57, 9.64], [-8.64, 6.12, 11.79], [-6.48, 7.66, 11.75], [-6.48, 9.16, 13.93], [-8.64, 10.69, 13.93], [-8.64, 6.11, 16.09], [-6.48, 7.64, 16.09], [-6.48, 9.16, 18.25], [-8.64, 10.69, 18.25], [-8.64, 6.11, 20.41], [-6.48, 7.64, 20.41], [-6.48, 9.16, 22.57], [-8.64, 10.69, 22.57], [-8.65, 6.13, 24.75], [-6.47, 7.6, 24.64], [-6.46, 9.39, 26.53], [-8.63, 10.85, 26.95], [-9.01, 5.38, 29.58], [-6.55, 7.9, 28.7], [-0.01, 6.57, 7.96], [-2.17, 7.85, 7.18], [-2.16, 9.14, 9.52], [-4.32, 4.57, 9.64], [-4.32, 6.12, 11.79], [-2.16, 7.66, 11.75], [-6.48, 3.05, 13.93], [-8.64, 4.58, 13.93], [-4.32, 6.11, 16.09], [-2.16, 7.64, 16.09], [-2.16, 9.16, 18.25], [-8.64, 4.58, 18.25], [-4.32, 6.11, 20.41], [-2.16, 7.64, 20.41], [-6.48, 3.05, 22.57], [-8.64, 4.58, 22.57], [-4.35, 6.07, 24.7], [-2.2, 7.57, 24.73], [-2.32, 8.99, 26.95], [-8.6, 4.68, 26.98], [-4.7, 5.73, 28.84], [-2.15, 7.99, 29.5], [-8.65, 6.57, 7.96], [-10.81, 7.85, 7.18], [-10.8, 9.14, 9.52], [-8.64, 10.68, 9.64], [0.0, 0.01, 11.79], [-10.8, 7.66, 11.75], [-10.8, 9.16, 13.93], [0.0, 4.58, 13.93], [0.0, 0.0, 16.09], [-10.8, 7.64, 16.09], [2.16, 3.05, 18.25], [0.0, 4.58, 18.25], [0.0, 0.0, 20.41], [-10.8, 7.64, 20.41], [-10.8, 9.16, 22.57], [0.0, 4.58, 22.57], [0.03, 0.07, 24.71], [-10.78, 7.73, 24.82], [2.12, 3.19, 27.03], [-0.1, 4.7, 27.11], [-7.27, 11.45, 29.18], [-10.73, 7.95, 29.38], [-0.01, 0.46, 7.96], [-2.17, 1.74, 7.18], [-2.16, 3.03, 9.52], [0.0, 4.57, 9.64], [0.0, 6.12, 11.79], [-2.16, 1.55, 11.75], [-2.16, 3.05, 13.93], [-4.32, 4.58, 13.93], [0.0, 6.11, 16.09], [-2.16, 1.53, 16.09], [-2.16, 3.05, 18.25], [-4.32, 4.58, 18.25], [0.0, 6.11, 20.41], [-2.16, 1.53, 20.41], [-2.16, 3.05, 22.57], [-4.32, 4.58, 22.57], [-0.02, 6.06, 24.8], [-2.18, 1.51, 24.69], [-2.14, 3.05, 26.82], [-4.44, 4.36, 26.7], [-0.54, 5.58, 29.66], [-1.79, 1.23, 28.75], [0.79, 3.69, 43.22], [-0.66, 5.73, 43.22], [-1.67, 3.48, 42.17], [0.37, 7.97, 42.16], [2.94, 6.75, 42.17], [0.99, 5.36, 41.24], [0.58, 2.02, 41.24], [-3.54, 3.69, 39.81], [-2.1, 1.66, 39.81], [-0.87, 4.05, 39.87], [-0.44, 7.4, 39.87], [0.64, 2.06, 38.53], [0.92, 5.32, 38.53], [2.94, 6.75, 37.61], [0.33, 7.95, 37.51], [-1.65, 3.5, 37.51], [-0.66, 5.73, 36.52], [0.78, 3.69, 36.53], [-0.21, 1.47, 35.53], [1.77, 5.92, 35.54], [-2.8, 2.63, 35.45], [-0.54, 7.35, 34.49], [-0.81, 4.08, 34.51], [-2.12, 1.64, 33.15], [-3.54, 3.67, 33.24], [0.54, 2.04, 33.21], [1.01, 5.32, 33.21], [-0.79, 4.07, 31.83], [-0.43, 7.43, 31.84], [-2.79, 2.79, 30.79], [1.77, 5.95, 30.98], [-0.15, 1.38, 30.95], [-2.09, 7.76, 43.22], [-3.54, 9.8, 43.22], [-4.55, 7.55, 42.17], [-6.83, 5.94, 42.16], [-4.26, 4.71, 42.17], [-6.21, 3.33, 41.24], [-2.3, 6.09, 41.24], [-6.42, 7.76, 39.81], [-4.98, 5.73, 39.81], [-3.75, 8.12, 39.87], [-7.64, 5.36, 39.87], [-2.24, 6.14, 38.53], [-6.28, 3.28, 38.53], [-4.26, 4.71, 37.61], [-6.87, 5.92, 37.51], [-4.53, 7.57, 37.51], [-3.54, 9.8, 36.52], [-2.1, 7.76, 36.53], [-3.07, 5.56, 35.55], [-5.42, 3.87, 35.52], [-5.7, 6.75, 35.48], [-7.69, 5.32, 34.51], [-3.69, 8.17, 34.51], [-4.97, 5.72, 33.27], [-6.43, 7.74, 33.24], [-2.3, 6.06, 33.17], [-6.23, 3.32, 33.18], [-3.77, 8.18, 31.83], [-7.71, 5.33, 31.86], [-5.7, 6.68, 30.98], [-5.23, 3.98, 31.01], [-3.09, 5.61, 30.9], [-9.29, 5.73, 43.22], [-10.74, 7.76, 43.22], [-7.43, 11.62, 42.17], [-9.71, 10.01, 42.16], [-7.14, 8.79, 42.17], [-9.09, 7.4, 41.24], [-5.18, 10.16, 41.24], [3.67, 5.72, 39.81], [-7.86, 9.81, 39.81], [-10.95, 6.08, 39.87], [-10.52, 9.44, 39.87], [-5.12, 10.21, 38.53], [-9.16, 7.35, 38.53], [-7.14, 8.78, 37.61], [-9.75, 9.99, 37.51], [-7.41, 11.65, 37.51], [-10.74, 7.76, 36.52], [-9.3, 5.73, 36.53], [-5.98, 9.62, 35.53], [-8.31, 7.94, 35.54], [-8.57, 10.8, 35.46], [-10.59, 9.39, 34.5], [-10.86, 6.13, 34.48], [-7.86, 9.8, 33.19], [3.68, 5.73, 33.22], [-5.18, 10.12, 33.18], [-9.09, 7.46, 33.18], [-10.88, 6.07, 31.95], [2.3, 3.27, 31.82], [-8.77, 10.77, 30.91], [-8.27, 7.81, 30.88], [-6.09, 9.54, 30.93]], "largest_force_eV_per_A": 0.072}, "notes_on_the_results": {"warnings": ["The joined cell has rearranged, moving an atom of Ga in GaSb by 1.6 Å, and another search could end elsewhere.", "The crystals have begun to react or mix, and the values include that. These atoms have lost at least half of their shortest bonds to their own crystal, and are bonded to the other: 1 Sb of GaSb (from Ga to W)."]}, "run_times": ["structure search with the learned potential PET-MAD and D3 (184 atoms): 449 s on 16 vCPUs (AMD EPYC).", "r²SCAN+rVV10 potentials and edges of a bulk crystal in our DFT code (2 atoms): 4 s on 16 vCPUs (AMD EPYC).", "HSE06 band edges of a bulk crystal in our DFT code (2 atoms): 8 s on 16 vCPUs (AMD EPYC).", "r²SCAN+rVV10 relaxation of a slab in our DFT code, 7 runs (88 to 184 atoms): 59 to 961 s each on 16 vCPUs (AMD EPYC, Intel Xeon).", "r²SCAN+rVV10 single point of a slab in our DFT code, 7 runs (88 to 184 atoms): 55 to 465 s each on 16 vCPUs (AMD EPYC, Intel Xeon)."]}